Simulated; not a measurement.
{"material": "Pca2₁ HfO₂(110) on F-43m CuI(110)", "family": "junctions of semiconductors and insulators", "design": {"substrate": "CuI", "film": "HfO2 Pca2_1", "fit": 1}, "method": "One abrupt interface between two stoichiometric slabs in vacuum, at 0 K, with the film strained to the substrate. Indices are on the axes of each space group's standard setting. Each crystal was relaxed beforehand in r²SCAN+rVV10 in VASP. The learned potential PET-MAD ranked its faces and endings, and with D3 chose the arrangement, and but for magnetic metals and some other magnets set the film's thinning and inner displacements and each slab's far face, which DFT holds as they are. r²SCAN+rVV10 in our DFT code (PAW, 480 eV, dipole correction) relaxed up to 6 Å on each side of the interface, and the same atoms of each slab alone, for up to three pairs of endings. The values are those of the pair with the highest work of separation less the cost of its two cuts, which is the potential's less what the bare slabs gain in DFT. Band edges are those of the unstrained bulk crystals in HSE06, plus any spin–orbit shift from r²SCAN in VASP, lined up by the atoms' potentials in each slab's middle, and followed to the interface along any field there.", "check_against_measurements": {"summary": "The valence offsets were compared with published measurements on 103 pairs, whatever face was measured, and the conduction offsets on 40, many of them derived from measured gaps. They were 0.91 and 0.93 eV off (root mean square). Half of the valence offsets were within 0.38 eV, but 19 missed by over 1 eV, and the worst by 3.9 eV. Sorted afterwards, those with a face that is said to be made neutral by a partly filled plane, or with a warning of a field, did no better than predicting no change, and those with a gap of over 6 eV were about 1.2 eV off. The work and the dipole are unchecked. About a fifth of the library was added after this comparison: most of its magnets, ordered alloys and semimetals, every crystal of over 24 atoms, and those with Pr, Nd or a noble gas.", "properties": {"valence offset": {"bar": "missed, with a mean error in a change of 0.92 eV, against a bar of 0.35 and 1.76 for predicting no change", "least_change_taken_as_resolved": "0.95 eV"}, "conduction offset": {"bar": "missed, with a mean error in a change of 0.70 eV, against a bar of 0.35 and 1.42 for predicting no change", "least_change_taken_as_resolved": "0.95 eV"}}}, "known_limit": "Our DFT code often warns that a k-mesh, which is shifted off Γ, lacks the crystal's symmetry. For 107 bulk crystals with that warning, the HSE06 gaps were within 0.1 eV of VASP's. Its effect on the slabs is untested.", "warnings": ["Nothing tests how far the two crystals would react in time, or whether this interface could be grown. Other faces, endings or oxygen contents can give very different values."], "caution": "Some of these results are doubtful; see the notes after them.", "substrate": {"formula": "CuI", "space_group": "F-43m", "lattice_lengths_A": [5.985, 5.985, 5.985], "face": "(110)", "cells_in_the_ending": 1, "outer_planes_before_relaxing": "CuI, CuI at 2.1 Å", "on_the_relaxed_bare_face": "each element's outermost atom lies at a depth of 0.0 Å for I and 1.2 Å for Cu", "hse06_gap_eV": 2.56, "r2scan_rvv10_gap_without_spin_orbit_coupling_eV": 1.67, "spin_orbit_coupling_included": true, "bare_ionisation_energy_eV": 5.44, "bare_electron_affinity_eV": 2.89}, "film": {"formula": "HfO2", "space_group": "Pca2_1", "lattice_lengths_A": [5.223, 5.015, 5.037], "face": "(110)", "cells_in_the_ending": 1, "outer_planes_before_relaxing": "HfO₃, Hf at 0.4 Å, O at 0.9 Å, O at 1.3 Å", "on_the_relaxed_bare_face": "each element's outermost atom lies at a depth of 0.0 Å for O and 0.5 Å for Hf", "note": "The lattice lengths are the unstrained crystal's, and the bare levels the strained film's.", "hse06_gap_eV": 6.04, "r2scan_rvv10_gap_without_spin_orbit_coupling_eV": 4.95, "spin_orbit_coupling_included": true, "bare_ionisation_energy_eV": 7.25, "bare_electron_affinity_eV": 1.2}, "fit": "2 cells of HfO₂(110) on 3 of CuI(110), with [1-10] along [1-1-2], in 76.0 Å² and 174 atoms; the film is strained by +2.9% and +1.2% in the plane and −1.1% along its normal", "values": {"valence_offset_eV": -2.99, "conduction_offset_eV": 0.49, "work_of_separation_J_per_m2": 0.65, "shortest_distance_across_A": 1.87, "interface_dipole_eV": -1.19, "alignment": "straddling (type I), with the lower conduction edge in CuI and the higher valence edge in CuI"}, "standard_errors": {}, "definitions": {"valence_offset_eV": "The film's valence edge less the substrate's.", "conduction_offset_eV": "The film's conduction edge less the substrate's.", "work_of_separation_J_per_m2": "The energy to part the interface into two relaxed slabs, with the film still strained.", "shortest_distance_across_A": "The shortest distance between an atom of the substrate and one of the film.", "interface_dipole_eV": "How far joining raises the film's levels against the substrate's, from where a common vacuum level puts them."}, "search": ["the learned potential PET-MAD, with D3's dispersion, relaxed 64 placings of 2 pairs of endings, and has a work of separation of 0.67 J/m² for this one", "CuI ends, before relaxing and in one cell of its face, in CuI, CuI at 2.1 Å", "HfO₂ ends, before relaxing and in one cell of its face, in HfO₃, Hf at 0.4 Å, O at 0.9 Å, O at 1.3 Å"], "other_endings": ["in the same DFT with HfO₂ ending in O, Hf₂O at 0.6 Å, O₂ at 0.9 Å, HfO₃ at 2.4 Å, which ranks 0.23 J/m² behind: valence offset −2.69 eV, conduction offset +0.80 eV, dipole −0.72 eV and work of separation 0.57 J/m², with a bare ionisation energy of 7.41 eV for HfO₂ and O–Cu nearest across (its joined cell's furthest atom, of Cu, moved 1.77 Å; less sure, for a rearranged joined cell, a rearranged bare slab and the start of a reaction or of mixing)"], "bonding": "shortest distance across 1.87 Å (O–Cu, the film's atom first); contacts within 1.17 times their covalent radii and 0.7 Å of both atoms' shortest: O–Cu 3.9 per nm² at 1.87–1.96 Å, Hf–I 3.9 per nm² at 3.01–3.36 Å", "structure": {"cell_A": [[4.232, 5.985, 0.0], [-8.464, 5.985, 0.0], [0.0, 0.0, 50.4]], "symbols": "Cu I Cu I Cu I Cu I Cu I Cu I Cu I Cu I Cu I Cu I Cu I Cu I Cu I Cu I Cu I Cu I Cu I Cu I Cu I Cu I Cu I Cu I Cu I Cu I Cu I Cu I Cu I O O O Hf Hf O O Hf Hf O O O O O O Hf Hf O O Hf Hf O O O O O O Hf Hf O O Hf Hf O O O O O O Hf Hf O O Hf Hf O O O O O O Hf Hf O O Hf Hf O O O O O O Hf Hf O O Hf Hf O O O O O O Hf Hf O O Hf Hf O O O O O O Hf Hf O O Hf Hf O O O O O O Hf Hf O O Hf Hf O O O O O O Hf Hf O O Hf Hf O O O", "substrate_atoms": 54, "positions_from_the_learned_potential_A": [[-4.25, 6.65, 8.49], [-2.13, 7.42, 7.3], [-2.09, 8.7, 9.48], [-4.22, 10.33, 9.61], [-4.23, 5.94, 11.61], [-2.11, 7.43, 11.74], [-2.12, 8.98, 13.81], [-4.23, 10.47, 13.81], [-4.23, 5.99, 15.93], [-2.12, 7.48, 15.93], [-2.12, 8.98, 18.04], [-4.23, 10.47, 18.04], [-4.2, 5.97, 20.2], [-2.08, 7.47, 20.12], [-2.15, 9.2, 22.05], [-4.41, 10.36, 22.29], [-3.92, 5.62, 24.58], [-2.27, 7.74, 24.19], [-0.02, 0.67, 8.49], [-6.36, 7.42, 7.3], [-6.33, 8.7, 9.48], [0.01, 4.35, 9.61], [-4.23, 11.93, 11.61], [-6.34, 7.43, 11.74], [2.12, 2.99, 13.81], [-0.0, 4.49, 13.81], [0.0, 0.0, 15.93], [-6.35, 7.48, 15.93], [2.12, 2.99, 18.04], [0.0, 4.49, 18.04], [-4.27, 11.87, 20.23], [-6.38, 7.39, 20.09], [1.94, 2.9, 22.17], [0.07, 4.61, 22.4], [-3.63, 11.19, 25.11], [-6.37, 6.91, 24.09], [-0.02, 6.65, 8.49], [2.1, 7.42, 7.3], [-2.09, 2.72, 9.48], [-4.22, 4.35, 9.61], [0.01, 5.94, 11.61], [2.12, 7.43, 11.74], [-2.12, 2.99, 13.81], [-4.23, 4.49, 13.81], [0.0, 5.99, 15.93], [2.12, 7.48, 15.93], [-2.12, 2.99, 18.04], [-4.23, 4.49, 18.04], [0.03, 5.93, 20.21], [2.13, 7.47, 20.11], [-1.92, 3.08, 22.11], [-4.11, 4.45, 22.29], [0.15, 7.47, 24.89], [-1.73, 1.53, 24.18], [-0.1, 6.51, 43.1], [0.11, 2.79, 43.08], [2.07, 4.85, 42.9], [-0.16, 8.49, 42.64], [-2.19, 5.81, 42.62], [-2.59, 3.58, 42.6], [2.81, 6.91, 41.78], [1.02, 5.73, 41.38], [-0.98, 2.87, 41.38], [-0.99, 5.07, 41.05], [0.26, 7.73, 40.91], [1.09, 3.52, 40.91], [-2.25, 3.35, 39.57], [1.97, 5.76, 39.54], [-0.19, 1.74, 39.4], [-2.31, 5.46, 39.25], [-0.14, 8.63, 39.1], [-0.65, 6.55, 38.69], [0.59, 3.82, 38.2], [-1.17, 2.65, 37.74], [1.03, 5.73, 37.62], [1.05, 7.98, 37.49], [-2.02, 4.59, 37.38], [3.07, 6.37, 37.35], [-0.21, 6.22, 35.97], [-0.22, 2.63, 35.94], [1.83, 4.6, 35.83], [-0.28, 8.37, 35.7], [-2.33, 5.48, 35.58], [-2.85, 3.42, 35.12], [2.62, 6.69, 34.62], [0.86, 5.52, 34.16], [-1.17, 2.62, 34.04], [-1.15, 4.87, 33.91], [0.01, 7.46, 33.8], [0.87, 3.26, 33.77], [-2.41, 3.11, 32.39], [1.81, 5.5, 32.36], [-0.38, 1.49, 32.25], [-2.48, 5.25, 32.12], [-0.3, 8.35, 32.0], [-0.82, 6.29, 31.56], [0.4, 3.56, 31.05], [-1.37, 2.39, 30.62], [0.86, 5.48, 30.52], [0.86, 7.73, 30.33], [-2.22, 4.34, 30.18], [2.9, 6.14, 30.17], [-0.4, 5.91, 28.87], [-0.4, 2.29, 28.81], [1.68, 4.37, 28.77], [-0.47, 8.08, 28.45], [-2.54, 5.2, 28.35], [-3.01, 3.1, 27.92], [2.49, 6.35, 27.26], [0.62, 5.21, 27.19], [-1.25, 2.46, 27.02], [-1.32, 4.54, 26.86], [-0.14, 7.04, 26.71], [0.7, 3.12, 26.68], [-4.33, 9.5, 43.1], [-4.12, 5.78, 43.08], [-2.16, 7.84, 42.9], [-4.39, 11.49, 42.64], [-6.43, 8.8, 42.62], [-6.82, 6.58, 42.6], [-1.42, 9.9, 41.78], [-3.21, 8.73, 41.38], [-5.21, 5.86, 41.38], [-5.23, 8.07, 41.05], [-3.97, 10.73, 40.91], [-3.14, 6.51, 40.91], [-6.48, 6.34, 39.57], [-2.26, 8.75, 39.54], [-4.42, 4.73, 39.4], [-6.54, 8.46, 39.25], [-4.37, 11.62, 39.1], [-4.89, 9.54, 38.69], [-3.64, 6.81, 38.2], [-5.4, 5.64, 37.74], [-3.2, 8.72, 37.62], [-3.18, 10.98, 37.49], [-6.25, 7.59, 37.38], [-1.16, 9.37, 37.35], [-4.44, 9.21, 35.97], [-4.45, 5.62, 35.94], [-2.41, 7.6, 35.83], [-4.51, 11.36, 35.7], [-6.57, 8.47, 35.58], [-7.08, 6.42, 35.12], [-1.61, 9.68, 34.62], [-3.37, 8.51, 34.16], [-5.41, 5.61, 34.04], [-5.39, 7.86, 33.91], [-4.22, 10.46, 33.8], [-3.36, 6.25, 33.77], [-6.64, 6.1, 32.39], [-2.42, 8.49, 32.36], [-4.61, 4.48, 32.25], [-6.71, 8.25, 32.12], [-4.54, 11.34, 32.0], [-5.05, 9.29, 31.54], [-3.79, 6.56, 31.02], [-5.59, 5.39, 30.62], [-3.37, 8.48, 30.48], [-3.35, 10.76, 30.35], [-6.36, 7.36, 30.21], [-1.36, 9.1, 30.15], [-4.52, 9.06, 28.78], [-4.66, 5.29, 28.79], [-2.59, 7.33, 28.6], [-4.71, 11.15, 28.47], [-6.72, 8.26, 28.4], [-7.29, 6.2, 27.95], [-1.67, 9.38, 27.24], [-3.57, 8.31, 27.02], [-5.59, 5.44, 27.03], [-5.45, 7.56, 27.01], [-4.25, 10.16, 26.53], [-3.66, 5.87, 26.5]], "relaxed_positions_A": [[-4.25, 6.65, 8.49], [-2.13, 7.42, 7.3], [-2.09, 8.7, 9.48], [-4.22, 10.33, 9.61], [-4.23, 5.94, 11.61], [-2.11, 7.43, 11.74], [-2.12, 8.98, 13.81], [-4.23, 10.47, 13.81], [-4.23, 5.99, 15.93], [-2.12, 7.48, 15.93], [-2.12, 8.98, 18.04], [-4.23, 10.47, 18.04], [-4.21, 5.98, 20.19], [-2.08, 7.46, 20.12], [-2.15, 9.22, 21.98], [-4.4, 10.4, 22.3], [-3.94, 5.7, 24.57], [-2.3, 7.79, 24.2], [-0.02, 0.67, 8.49], [-6.36, 7.42, 7.3], [-6.33, 8.7, 9.48], [0.01, 4.35, 9.61], [-4.23, 11.93, 11.61], [-6.34, 7.43, 11.74], [2.12, 2.99, 13.81], [0.0, 4.49, 13.81], [0.0, 0.0, 15.93], [-6.35, 7.48, 15.93], [2.12, 2.99, 18.04], [0.0, 4.49, 18.04], [-4.26, 11.9, 20.21], [-6.38, 7.4, 20.1], [1.95, 2.94, 22.15], [0.07, 4.64, 22.45], [-3.66, 11.18, 25.07], [-6.39, 6.93, 24.1], [-0.02, 6.65, 8.49], [2.1, 7.42, 7.3], [-2.09, 2.72, 9.48], [-4.22, 4.35, 9.61], [0.01, 5.94, 11.61], [2.12, 7.43, 11.74], [-2.12, 2.99, 13.81], [-4.23, 4.49, 13.81], [0.0, 5.99, 15.93], [2.12, 7.48, 15.93], [-2.12, 2.99, 18.04], [-4.23, 4.49, 18.04], [0.04, 5.93, 20.21], [2.13, 7.47, 20.11], [-1.93, 3.12, 22.06], [-4.12, 4.46, 22.31], [0.1, 7.43, 24.88], [-1.79, 1.57, 24.18], [-0.1, 6.51, 43.09], [0.12, 2.79, 43.07], [2.07, 4.85, 42.89], [-0.15, 8.5, 42.63], [-2.19, 5.81, 42.6], [-2.58, 3.59, 42.59], [2.82, 6.91, 41.77], [1.03, 5.73, 41.37], [-0.97, 2.87, 41.37], [-0.99, 5.08, 41.04], [0.27, 7.74, 40.9], [1.1, 3.52, 40.89], [-2.24, 3.35, 39.56], [1.98, 5.76, 39.52], [-0.18, 1.74, 39.39], [-2.3, 5.46, 39.24], [-0.13, 8.63, 39.09], [-0.65, 6.55, 38.68], [0.6, 3.82, 38.19], [-1.16, 2.65, 37.73], [1.03, 5.73, 37.61], [1.06, 7.99, 37.48], [-2.01, 4.6, 37.37], [3.08, 6.38, 37.34], [-0.2, 6.22, 35.96], [-0.22, 2.63, 35.93], [1.83, 4.61, 35.82], [-0.27, 8.37, 35.69], [-2.33, 5.48, 35.57], [-2.84, 3.43, 35.11], [2.63, 6.69, 34.61], [0.87, 5.52, 34.15], [-1.17, 2.62, 34.03], [-1.15, 4.87, 33.9], [0.02, 7.47, 33.79], [0.88, 3.26, 33.76], [-2.41, 3.11, 32.38], [1.81, 5.5, 32.35], [-0.37, 1.49, 32.24], [-2.47, 5.26, 32.11], [-0.3, 8.35, 31.99], [-0.82, 6.29, 31.55], [0.4, 3.57, 31.05], [-1.36, 2.4, 30.6], [0.87, 5.48, 30.5], [0.87, 7.73, 30.33], [-2.22, 4.34, 30.18], [2.91, 6.14, 30.17], [-0.39, 5.91, 28.87], [-0.4, 2.28, 28.81], [1.68, 4.36, 28.77], [-0.47, 8.08, 28.45], [-2.55, 5.2, 28.34], [-3.01, 3.1, 27.91], [2.48, 6.36, 27.28], [0.62, 5.22, 27.17], [-1.26, 2.46, 27.0], [-1.31, 4.53, 26.87], [-0.17, 7.03, 26.72], [0.7, 3.11, 26.68], [-4.33, 9.5, 43.09], [-4.12, 5.78, 43.07], [-2.16, 7.85, 42.89], [-4.38, 11.49, 42.63], [-6.42, 8.8, 42.6], [-6.81, 6.58, 42.59], [-1.41, 9.9, 41.77], [-3.2, 8.73, 41.37], [-5.2, 5.86, 41.37], [-5.22, 8.07, 41.04], [-3.96, 10.73, 40.9], [-3.13, 6.51, 40.89], [-6.47, 6.34, 39.56], [-2.25, 8.75, 39.52], [-4.42, 4.73, 39.39], [-6.53, 8.46, 39.24], [-4.36, 11.63, 39.09], [-4.88, 9.54, 38.68], [-3.63, 6.81, 38.19], [-5.39, 5.64, 37.73], [-3.2, 8.72, 37.61], [-3.18, 10.98, 37.48], [-6.24, 7.59, 37.37], [-1.15, 9.37, 37.34], [-4.44, 9.22, 35.96], [-4.45, 5.62, 35.93], [-2.4, 7.6, 35.82], [-4.5, 11.36, 35.69], [-6.56, 8.47, 35.57], [-7.08, 6.42, 35.11], [-1.6, 9.68, 34.61], [-3.36, 8.51, 34.15], [-5.4, 5.61, 34.03], [-5.38, 7.86, 33.9], [-4.21, 10.46, 33.79], [-3.35, 6.25, 33.76], [-6.64, 6.1, 32.38], [-2.42, 8.49, 32.35], [-4.6, 4.48, 32.24], [-6.71, 8.25, 32.11], [-4.53, 11.35, 31.99], [-5.05, 9.3, 31.53], [-3.8, 6.57, 31.03], [-5.58, 5.39, 30.6], [-3.37, 8.48, 30.46], [-3.34, 10.76, 30.35], [-6.37, 7.36, 30.2], [-1.35, 9.09, 30.15], [-4.52, 9.07, 28.78], [-4.66, 5.29, 28.78], [-2.61, 7.32, 28.6], [-4.7, 11.16, 28.46], [-6.72, 8.26, 28.38], [-7.28, 6.2, 27.94], [-1.68, 9.38, 27.26], [-3.56, 8.32, 27.01], [-5.59, 5.43, 27.0], [-5.43, 7.55, 27.02], [-4.25, 10.17, 26.54], [-3.65, 5.84, 26.51]], "largest_force_eV_per_A": 0.035}, "notes_on_the_results": {"warnings": ["The joined cell has rearranged, moving an atom of Cu in CuI by 1.5 Å, and another search could end elsewhere.", "Alone, the slab of CuI has rearranged, moving an atom of Cu by 1.4 Å. Its bare levels are that slab's, and the work is measured against it."]}, "run_times": ["structure search with the learned potential PET-MAD and D3 (174 atoms): 581 s on 16 vCPUs (AMD EPYC).", "r²SCAN+rVV10 potentials and edges of a bulk crystal in our DFT code, 2 runs (2 to 12 atoms): 10 to 13 s each on 16 vCPUs (Intel Xeon).", "HSE06 band edges of a bulk crystal in our DFT code, 2 runs (2 to 12 atoms): 7 to 11 s each on 16 vCPUs (AMD EPYC).", "r²SCAN+rVV10 relaxation of a slab in our DFT code, 5 runs (54 to 174 atoms): 29 to 1,434 s each on 16 vCPUs (AMD EPYC, Intel Xeon).", "r²SCAN+rVV10 single point of a slab in our DFT code, 5 runs (54 to 174 atoms): 57 to 419 s each on 16 vCPUs (AMD EPYC, Intel Xeon)."]}